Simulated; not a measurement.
{"series": "The size of Ge on a site of Zn in crystals with a gap, at the charge 0", "what_changes": "the host", "about": "These values are gathered from the members' own records, and the series may have further members that aren't given here. A pair of members is compared in the methods that have both. The methods disagree on it if two put it in opposite orders, each by more than any stated margin, and it's otherwise too close to tell if one is within that margin. Signs are counted likewise. A percentage is null where the mean size is within the margin. Agreement between methods doesn't show that they're right.", "quantities": [{"quantity": "the relaxation volume, in Å³", "methods_and_checks": ["Plane-wave PAW DFT, from supercells' stresses, with each method on its own lattice. Against measurements, and as a share of their mean size, HSE06 missed the volumes of 12 dopants in Si, Ge, GaAs and diamond by 20% on average, the pressure shifts of 16 levels in Si, Ge, GaAs and InP by 19%, and the traceless dipoles of 6 defects in Si and diamond by 26%, with every clear sign right. Most of those levels' shifts are largely the band's own. No other host was checked, and so no oxide or nitride."], "members": [{"member": "zinc-blende ZnS", "HSE06": 14.3, "DD-r²SCAN": 14.3, "r²SCAN": 14.4}, {"member": "zinc-blende ZnSe", "HSE06": 15.7, "DD-r²SCAN": 15.7, "r²SCAN": 15.7}, {"member": "zinc-blende ZnTe", "HSE06": 17.4, "DD-r²SCAN": 17.4, "r²SCAN": 17.6}], "agreement": {"margin": 0.7, "all methods": {"on_each_member's_sign": {"agree": 3, "disagree": 0}, "on_each_pair's_order": {"agree": 3, "disagree": 0}}, "DD-r²SCAN against HSE06": {"on_each_member's_sign": {"agree": 3, "disagree": 0}, "on_each_pair's_order": {"agree": 3, "disagree": 0}, "mean_difference": 0.0, "mean_absolute_difference_as_percent_of_the_mean_size": 0.0, "mean_absolute_difference_in_changes_between_members_as_percent_of_their_mean_size": 0.0}, "r²SCAN against HSE06": {"on_each_member's_sign": {"agree": 3, "disagree": 0}, "on_each_pair's_order": {"agree": 3, "disagree": 0}, "mean_difference": 0.1, "mean_absolute_difference_as_percent_of_the_mean_size": 0.6, "mean_absolute_difference_in_changes_between_members_as_percent_of_their_mean_size": 6.5}}}]}